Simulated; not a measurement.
{"series": "On Cu(111) with an adatom, one Cu atom takes 2 Cl and then 2 of a neutral base", "what_changes": "the ligand", "about": "These values are gathered from the members' own records, and the series may have further members that aren't given here. A pair of members is compared in the methods that have both. The methods disagree on it if two put it in opposite orders, each by more than any stated margin, and it's otherwise too close to tell if one is within that margin. Signs are counted likewise. A percentage is null where the mean size is within the margin. Agreement between methods doesn't show that they're right.", "quantities": [{"quantity": "the energy of the whole removal from this site, in eV", "methods_and_checks": ["A model of a step in thermal atomic layer etching. Materials and reagents are varied systematically, so this pair needn't be a known or workable etch. Each value is the energy of its equation's right side less the left, so a large positive one is a very unfavourable step. What isn't in square brackets is a gas. Each gas is the one written molecule, though some would condense or form dimers, as those of Al and Ga do strongly. Plane-wave PAW DFT, with no zero-point terms. Learned potentials proposed the structures, r²SCAN+rVV10 converged them, and any other method is a single point on those. RPBE has no dispersion term, so can put a state that dispersion binds, as it does a large adsorbed molecule, far too high. This sort of step hasn't been checked against measurements on surfaces."], "members": [{"member": "NH₃", "note": "[surface] + 2 HCl + 2 NH₃ → [flat surface] + CuCl₂(NH₃)₂ + H₂.", "r²SCAN+rVV10": -1.86, "rev-vdW-DF2": -1.45, "RPBE": -1.22}, {"member": "N₂H₄", "note": "[surface] + 2 HCl + 2 N₂H₄ → [flat surface] + CuCl₂(N₂H₄)₂ + H₂.", "r²SCAN+rVV10": -2.17, "rev-vdW-DF2": -1.74, "RPBE": -1.35}, {"member": "PMe₃", "note": "[surface] + 2 HCl + 2 PMe₃ → [flat surface] + CuCl₂(PMe₃)₂ + H₂. Its own record lists a doubt.", "r²SCAN+rVV10": -2.55, "rev-vdW-DF2": -2.14, "RPBE": -1.62}, {"member": "py", "note": "[surface] + 2 HCl + 2 pyridine → [flat surface] + CuCl₂(py)₂ + H₂.", "r²SCAN+rVV10": -1.85, "rev-vdW-DF2": -1.44, "RPBE": -0.95}], "agreement": {"margin": 0.03, "all methods but RPBE": {"on_each_member's_sign": {"agree": 4, "disagree": 0}, "on_each_pair's_order": {"agree": 5, "disagree": 0, "too_close_to_tell": 1}}, "all methods": {"on_each_member's_sign": {"agree": 4, "disagree": 0}, "on_each_pair's_order": {"agree": 5, "disagree": 0, "too_close_to_tell": 1}}, "rev-vdW-DF2 against r²SCAN+rVV10": {"on_each_member's_sign": {"agree": 4, "disagree": 0}, "on_each_pair's_order": {"agree": 5, "disagree": 0, "too_close_to_tell": 1}, "mean_difference": 0.415, "mean_absolute_difference_as_percent_of_the_mean_size": 19.7, "mean_absolute_difference_in_changes_between_members_as_percent_of_their_mean_size": 2.5}, "RPBE against r²SCAN+rVV10": {"on_each_member's_sign": {"agree": 4, "disagree": 0}, "on_each_pair's_order": {"agree": 5, "disagree": 0, "too_close_to_tell": 1}, "mean_difference": 0.823, "mean_absolute_difference_as_percent_of_the_mean_size": 39.0, "mean_absolute_difference_in_changes_between_members_as_percent_of_their_mean_size": 39.4}}}, {"quantity": "the energy of the whole removal from the bulk crystal, in eV", "methods_and_checks": ["A model of a step in thermal atomic layer etching. Materials and reagents are varied systematically, so this pair needn't be a known or workable etch. Each value is the energy of its equation's right side less the left, so a large positive one is a very unfavourable step. What isn't in square brackets is a gas. Each gas is the one written molecule, though some would condense or form dimers, as those of Al and Ga do strongly. Plane-wave PAW DFT, with no zero-point terms. Learned potentials proposed the structures, r²SCAN+rVV10 converged them, and any other method is a single point on those. RPBE has no dispersion term, so can put a state that dispersion binds, as it does a large adsorbed molecule, far too high. This sort of step hasn't been checked against measurements on surfaces."], "members": [{"member": "NH₃", "note": "[Cu's share of the crystal] + 2 HCl + 2 NH₃ → CuCl₂(NH₃)₂ + H₂.", "r²SCAN+rVV10": -0.89, "rev-vdW-DF2": -0.63, "RPBE": -0.5}, {"member": "N₂H₄", "note": "[Cu's share of the crystal] + 2 HCl + 2 N₂H₄ → CuCl₂(N₂H₄)₂ + H₂.", "r²SCAN+rVV10": -1.2, "rev-vdW-DF2": -0.91, "RPBE": -0.63}, {"member": "PMe₃", "note": "[Cu's share of the crystal] + 2 HCl + 2 PMe₃ → CuCl₂(PMe₃)₂ + H₂. Its own record lists a doubt.", "r²SCAN+rVV10": -1.58, "rev-vdW-DF2": -1.31, "RPBE": -0.9}, {"member": "py", "note": "[Cu's share of the crystal] + 2 HCl + 2 pyridine → CuCl₂(py)₂ + H₂.", "r²SCAN+rVV10": -0.88, "rev-vdW-DF2": -0.62, "RPBE": -0.23}], "agreement": {"margin": 0.03, "all methods but RPBE": {"on_each_member's_sign": {"agree": 4, "disagree": 0}, "on_each_pair's_order": {"agree": 5, "disagree": 0, "too_close_to_tell": 1}}, "all methods": {"on_each_member's_sign": {"agree": 4, "disagree": 0}, "on_each_pair's_order": {"agree": 5, "disagree": 0, "too_close_to_tell": 1}}, "rev-vdW-DF2 against r²SCAN+rVV10": {"on_each_member's_sign": {"agree": 4, "disagree": 0}, "on_each_pair's_order": {"agree": 5, "disagree": 0, "too_close_to_tell": 1}, "mean_difference": 0.27, "mean_absolute_difference_as_percent_of_the_mean_size": 23.7, "mean_absolute_difference_in_changes_between_members_as_percent_of_their_mean_size": 4.1}, "RPBE against r²SCAN+rVV10": {"on_each_member's_sign": {"agree": 4, "disagree": 0}, "on_each_pair's_order": {"agree": 5, "disagree": 0, "too_close_to_tell": 1}, "mean_difference": 0.573, "mean_absolute_difference_as_percent_of_the_mean_size": 50.3, "mean_absolute_difference_in_changes_between_members_as_percent_of_their_mean_size": 39.4}}}]}